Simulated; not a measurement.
{"property": "local vibrational modes of a defect", "host": "wurtzite GaN", "formula": "GaN", "defect": "Al on a site of Ga paired with Si on a site of Ga", "symbol": "Al_Ga–Si_Ga", "charge": "+1", "space_group_of_the_host": "P6_3mc", "series": ["Local modes of Si on a site of Ga paired with another defect, in wurtzite GaN", "Local modes of Al_Ga–Si_Ga in wurtzite GaN, by charge", "Local modes of Al_Ga–Si_Ga(+1) across hosts"], "method": "Every value is calculated by DFT, and not measured, in the plane-wave PAW program VASP 6.6.1, and is in the meta-GGA r²SCAN unless it's under another method's name. The cell has 72 sites, on the lattice of r²SCAN in our DFT code, with one mean-value k-point, a cutoff of 500 eV and the PAW files Al, Ga_d_GW, N_GW_new and Si. Its charge has a uniform background, and its forces no correction for that. Each run began with a rough one in PBEsol, from neutral atoms, whose mismatch in charge can set off a BRMIX warning there. The form and spin that it starts from were the lowest at this charge in HSE06, in a search of many sites, shapes and spins in our DFT code, on an earlier build, in which this charge is stable for some Fermi levels. That leaves out states whose carrier spreads into the host's bands. Such a search misses a lower form in about 4% of cases. r²SCAN relaxed that start, and moved each light atom (Si#2 and Al#1) by ±0.02 Å along three axes. The other force constants began as the perfect supercell's in r²SCAN, with guessed springs for new bonds. Those that a local mode needs were then calculated, by further moves along it, until at least 95% of it lay along calculated moves. That analysis is by our own code. To compare methods, the screened hybrid HSE06 and the GGAs PBEsol and RPBE were each set to relax the defect in that cell, and to move it there along the highest of those modes, up to three (only the highest of a degenerate set), allowing for a small change in their shape. All keep that one lattice. Each method's own would change its values. There is no dispersion term, spin–orbit coupling, temperature or zero-point expansion of the lattice.", "lab_check": "For modes of heavier atoms, r²SCAN passed a check against 45 measured lines in semiconductors, with none in an oxide. It found no mode for one. Its harmonic values of the rest were 2.0% off on average and 9% at worst, and its changes between defects in one host were 8% off, with the right sign in 269 of the 270 that were over 3%. HSE06 was about 2% off, and PBEsol and RPBE 3 to 4% too low. Over both H and heavier atoms, 45 isotope shifts were 4.6% off. Most of the measured lines were read in abstracts, reviews and tables, and no mode in a gap of the host's bands was among them.", "known_error": "In 95 defects in oxides, nitrides and other crystals with wide gaps, a cell of about twice this size changed local modes by 0.5% on average and 2.6% at most, but for one that relaxed otherwise. A 2×2×2 k-mesh changed those of about 120 defects by 0.2% on average and 3% at most. Harder PAW files at 950 eV changed 115 defects' modes by 0.5% on average and 7% at most. Moving every atom changed three defects' by at most 0.2%. A mode near a band's edge can count as local in one cell and not in another, and one can be missed if it's weakly localised, above all in a gap, or if it lies mostly on a displaced neighbour. Under 1,000 cm⁻¹ HSE06's values, which come from its forces, are now and then rough. ", "definitions": "A local mode here lies outside the perfect crystal's phonon bands (over 1% above their top, or in a gap and 2.5% clear of them), and has at least 30% of its kinetic energy on the light atoms and their neighbours. The defect's other atoms may have modes of their own, which are given apart, and only where they were calculated and lie over 2% above the bands. The point group is that of the atoms within about 3 Å of the defect, to 0.05 Å. Modes that it makes degenerate are given as one, at their mean, since the cell's shape and its k-points can split them, and can lower the point group too. Wavenumbers are harmonic unless they're called anharmonic, and are for each element's commonest isotope. Whether a mode shows in infrared absorption or Raman scattering isn't calculated. A light atom's force constants and own wavenumbers are with every other atom held, along its three principal axes, and aren't lines of a spectrum. Its quartiles are those of the wavenumbers among which its kinetic energy along that axis is shared once all atoms move. Inside the host's bands these are rough, since they rest mostly on the perfect crystal's force constants, and are no sharp lines. A small v is a vacancy.", "notes": ["It may have further local modes, whose calculation didn't settle."], "structure_in_r²SCAN": {"shape": "One Al lies on a 4-fold site of Ga, with 4 N at 1.88 to 1.95 Å. One Si lies on a 4-fold site of Ga, with 4 N at 1.78 to 1.79 Å. Those two atoms are 3.14 Å apart.", "point_group": "Cs", "atoms_Å": {"Al#1": "0.000 0.000 0.000", "Si#2": "1.590 -0.916 -2.551", "N#3": "0.140 -0.079 -3.151", "N#4": "3.045 -0.078 -3.141", "N#5": "1.597 -2.596 -3.141", "N#6": "1.553 -0.896 -0.758", "N#7": "-1.544 -0.900 -0.591", "N#8": "0.001 1.788 -0.589", "N#9": "0.016 -0.008 1.898"}, "largest_force_left_eV/Å": 0.007}, "electrons_in_r²SCAN": {"net_spin_μB": 0, "least_gap_within_one_spin_at_the_k_point_eV": 3.62, "energies_of_other_net_spins_above_it_unrelaxed_eV": {"2 μB": 3.57}}, "top_of_the_host's_phonon_bands_in_r²SCAN": "742 cm⁻¹, from the force constants of a perfect cell of 156 sites. Those lack the long-range field of the longest longitudinal optical waves, which may lie higher, or in a gap. Without that field a gap among the optical bands can also close, and a mode in it then isn't listed.", "local_modes": [{"r²SCAN_wavenumber_cm⁻¹": 779, "degeneracy": 1, "lies": "5% above the host's phonon bands, but so near them that the longest longitudinal optical waves, which the cell lacks, may reach it", "motion": "It mainly stretches N#3–Si#2.", "shares_of_its_kinetic_energy": {"N#3": 0.58, "Si#2": 0.21}, "moves_for_a_longest_of_1": {"Al#1": "0.06 -0.04 0.00", "Si#2": "0.36 -0.20 0.11", "N#3": "-0.81 0.47 -0.35", "N#4": "-0.04 0.03 -0.02", "N#5": "-0.05 0.01 -0.03", "N#6": "-0.08 0.05 0.11", "N#7": "-0.06 0.03 -0.09", "N#8": "-0.06 0.04 -0.08", "N#9": "-0.02 0.02 0.06"}, "changes_of_bonds_with_those_moves": {"Si#2–N#3": 1.42, "Si#2–N#4": -0.18, "Si#2–N#5": -0.16, "Al#1–N#8": 0.1, "Al#1–N#6": -0.2}, "direction_of_Si#2's_move": "75° from the c axis", "isotopes_in_r²SCAN": [{"change": "³⁰Si in place of ²⁸Si at Si#2", "wavenumber_cm⁻¹": 776, "shift_cm⁻¹": -3.7}, {"change": "¹⁵N in place of ¹⁴N at N#3", "wavenumber_cm⁻¹": 765, "shift_cm⁻¹": -14.5}], "by_method_cm⁻¹": {"r²SCAN": 779, "HSE06": 784, "PBEsol": 759, "RPBE": 776}, "methods'_range_as_%_of_their_mean": 3.3}, {"r²SCAN_wavenumber_cm⁻¹": 776, "degeneracy": 1, "lies": "5% above the host's phonon bands, but so near them that the longest longitudinal optical waves, which the cell lacks, may reach it", "motion": "It mainly stretches N#4–Si#2.", "shares_of_its_kinetic_energy": {"N#4": 0.58, "Si#2": 0.19}, "moves_for_a_longest_of_1": {"Al#1": "0.04 -0.06 -0.04", "Si#2": "-0.31 -0.21 0.16", "N#3": "-0.07 0.11 -0.07", "N#4": "0.81 0.47 -0.34", "N#5": "0.05 -0.03 -0.05", "N#6": "0.06 0.05 0.04", "N#7": "-0.10 0.02 0.05", "N#8": "-0.04 0.14 0.02", "N#9": "-0.04 0.05 0.08"}, "changes_of_bonds_with_those_moves": {"Si#2–N#4": 1.4, "Si#2–N#6": -0.12, "Al#1–N#8": 0.18, "Al#1–N#9": 0.11}, "isotopes_in_r²SCAN": [{"change": "³⁰Si in place of ²⁸Si at Si#2", "wavenumber_cm⁻¹": 771, "shift_cm⁻¹": -5.1}, {"change": "¹⁵N in place of ¹⁴N at N#4", "wavenumber_cm⁻¹": 763, "shift_cm⁻¹": -12.7}], "by_method_cm⁻¹": {"r²SCAN": 776, "HSE06": 782, "PBEsol": 756, "RPBE": 773}, "methods'_range_as_%_of_their_mean": 3.3}, {"r²SCAN_wavenumber_cm⁻¹": 774, "degeneracy": 1, "lies": "4% above the host's phonon bands, but so near them that the longest longitudinal optical waves, which the cell lacks, may reach it", "motion": "It mainly stretches N#5–Si#2.", "shares_of_its_kinetic_energy": {"N#5": 0.55, "Si#2": 0.19, "N#7": 0.02}, "moves_for_a_longest_of_1": {"Al#1": "0.07 -0.01 -0.02", "Si#2": "0.01 0.37 0.19", "N#3": "-0.12 0.00 -0.08", "N#4": "0.07 -0.01 -0.06", "N#5": "0.00 -0.94 -0.34", "N#6": "0.00 -0.08 -0.02", "N#7": "-0.18 -0.08 -0.01", "N#8": "-0.05 0.13 0.01", "N#9": "-0.04 0.00 0.09"}, "changes_of_bonds_with_those_moves": {"Si#2–N#5": 1.41, "Si#2–N#6": -0.22, "Al#1–N#7": 0.24, "Al#1–N#8": 0.12, "Al#1–N#9": 0.11}, "isotopes_in_r²SCAN": [{"change": "³⁰Si in place of ²⁸Si at Si#2", "wavenumber_cm⁻¹": 768, "shift_cm⁻¹": -5.6}, {"change": "¹⁵N in place of ¹⁴N at N#5", "wavenumber_cm⁻¹": 764, "shift_cm⁻¹": -10.4}], "by_method_cm⁻¹": {"r²SCAN": 774, "HSE06": 780, "PBEsol": 752, "RPBE": 770}, "methods'_range_as_%_of_their_mean": 3.6}, {"r²SCAN_wavenumber_cm⁻¹": 761, "degeneracy": 1, "lies": "3% above the host's phonon bands, but so near them that the longest longitudinal optical waves, which the cell lacks, may reach it", "motion": "It mainly stretches N#6–Si#2.", "shares_of_its_kinetic_energy": {"N#6": 0.52, "Si#2": 0.13, "N#5": 0.03, "N#7": 0.03, "N#8": 0.03}, "moves_for_a_longest_of_1": {"Al#1": "-0.03 0.02 -0.12", "Si#2": "-0.01 0.04 -0.35", "N#3": "-0.09 0.04 0.04", "N#4": "0.15 0.08 0.00", "N#5": "0.00 -0.25 -0.02", "N#6": "-0.09 0.04 1.00", "N#7": "0.14 0.04 0.17", "N#8": "0.03 -0.14 0.17", "N#9": "0.12 -0.07 -0.11"}, "changes_of_bonds_with_those_moves": {"Si#2–N#5": 0.17, "Si#2–N#6": 1.34, "Al#1–N#7": -0.24, "Al#1–N#8": -0.24, "Al#1–N#6": -0.49}, "isotopes_in_r²SCAN": [{"change": "³⁰Si in place of ²⁸Si at Si#2", "wavenumber_cm⁻¹": 758, "shift_cm⁻¹": -3.4}, {"change": "¹⁵N in place of ¹⁴N at N#6", "no_value": "It then mixes with other modes, or no longer counts as local."}]}, {"r²SCAN_wavenumber_cm⁻¹": 429, "degeneracy": 1, "lies": "in the gap between the host's phonon bands, from 342 to 538 cm⁻¹", "motion": "It's shared by Al#1 and Si#2.", "shares_of_its_kinetic_energy": {"Al#1": 0.31, "Si#2": 0.25, "N#5": 0.06, "N#4": 0.06, "N#3": 0.06, "N#6": 0.04, "N#9": 0.03}, "moves_for_a_longest_of_1": {"Al#1": "-0.58 0.33 0.75", "Si#2": "0.50 -0.29 -0.67", "N#3": "0.34 -0.21 -0.44", "N#4": "0.44 -0.12 -0.40", "N#5": "0.32 -0.33 -0.41", "N#6": "-0.25 0.14 -0.41", "N#7": "-0.11 0.06 0.10", "N#8": "-0.12 0.06 0.10", "N#9": "-0.07 0.05 0.43"}, "changes_of_bonds_with_those_moves": {"Si#2–N#6": 0.28, "Al#1–N#9": -0.31, "Al#1–N#6": 0.8}, "direction_of_Al#1's_move": "42° from the c axis", "isotopes_in_r²SCAN": [{"change": "³⁰Si in place of ²⁸Si at Si#2", "wavenumber_cm⁻¹": 426, "shift_cm⁻¹": -3.6}]}, {"r²SCAN_wavenumber_cm⁻¹": 402, "degeneracy": 1, "lies": "in the gap between the host's phonon bands, from 342 to 538 cm⁻¹", "shares_of_its_kinetic_energy": {"Si#2": 0.25, "Al#1": 0.23, "N#4": 0.07, "N#5": 0.06, "N#7": 0.04, "N#8": 0.03, "N#3": 0.02}, "moves_for_a_longest_of_1": {"Al#1": "0.52 0.83 0.02", "Si#2": "-0.52 -0.85 0.00", "N#3": "-0.23 -0.37 -0.01", "N#4": "-0.45 -0.58 0.02", "N#5": "-0.29 -0.65 -0.03", "N#6": "-0.11 -0.19 0.00", "N#7": "0.39 0.35 0.16", "N#8": "0.12 0.48 -0.15", "N#9": "0.10 0.20 0.02"}, "changes_of_bonds_with_those_moves": {"Si#2–N#4": 0.18, "Si#2–N#5": -0.17, "Al#1–N#7": 0.29, "Al#1–N#8": -0.27}, "direction_of_Si#2's_move": "90° from the c axis", "isotopes_in_r²SCAN": [{"change": "³⁰Si in place of ²⁸Si at Si#2", "wavenumber_cm⁻¹": 399, "shift_cm⁻¹": -2.9}]}, {"r²SCAN_wavenumber_cm⁻¹": 396, "degeneracy": 1, "lies": "in the gap between the host's phonon bands, from 342 to 538 cm⁻¹", "shares_of_its_kinetic_energy": {"Si#2": 0.36, "N#3": 0.11, "N#6": 0.08, "N#4": 0.05, "N#5": 0.04, "Al#1": 0.03}, "moves_for_a_longest_of_1": {"Al#1": "0.23 -0.17 0.13", "Si#2": "0.69 -0.44 0.58", "N#3": "0.58 -0.36 0.38", "N#4": "0.37 -0.19 0.29", "N#5": "0.32 -0.26 0.27", "N#6": "0.41 -0.27 0.47", "N#7": "0.10 -0.01 0.07", "N#8": "0.06 -0.12 0.07", "N#9": "0.03 -0.02 0.10"}, "changes_of_bonds_with_those_moves": {"Si#2–N#3": 0.19}, "direction_of_Si#2's_move": "55° from the c axis", "isotopes_in_r²SCAN": [{"change": "³⁰Si in place of ²⁸Si at Si#2", "wavenumber_cm⁻¹": 392, "shift_cm⁻¹": -3.8}]}, {"r²SCAN_wavenumber_cm⁻¹": 390, "degeneracy": 1, "lies": "in the gap between the host's phonon bands, from 342 to 538 cm⁻¹", "shares_of_its_kinetic_energy": {"Al#1": 0.43, "Si#2": 0.07, "N#8": 0.05, "N#9": 0.04}, "moves_for_a_longest_of_1": {"Al#1": "0.45 -0.58 0.68", "Si#2": "-0.36 0.00 -0.15", "N#3": "-0.25 0.03 -0.13", "N#4": "-0.23 -0.03 0.02", "N#5": "-0.16 -0.01 -0.07", "N#6": "0.04 -0.23 -0.02", "N#7": "0.18 -0.03 0.14", "N#8": "0.08 -0.43 0.18", "N#9": "0.04 -0.07 0.41"}, "changes_of_bonds_with_those_moves": {"Si#2–N#6": 0.12, "Al#1–N#7": 0.12, "Al#1–N#8": 0.3, "Al#1–N#9": -0.28, "Al#1–N#6": -0.21}, "direction_of_Al#1's_move": "47° from the c axis", "isotopes_in_r²SCAN": [{"change": "³⁰Si in place of ²⁸Si at Si#2", "wavenumber_cm⁻¹": 388, "shift_cm⁻¹": -2.1}]}, {"r²SCAN_wavenumber_cm⁻¹": 387, "degeneracy": 1, "lies": "in the gap between the host's phonon bands, from 342 to 538 cm⁻¹", "shares_of_its_kinetic_energy": {"Al#1": 0.27, "Si#2": 0.15, "N#7": 0.05, "N#6": 0.05, "N#5": 0.04, "N#4": 0.03, "N#3": 0.02}, "moves_for_a_longest_of_1": {"Al#1": "0.74 0.58 0.34", "Si#2": "0.29 0.66 -0.04", "N#3": "0.14 0.34 -0.05", "N#4": "0.28 0.36 -0.12", "N#5": "0.12 0.48 0.12", "N#6": "0.39 0.45 0.01", "N#7": "0.52 0.30 0.14", "N#8": "0.10 0.30 0.02", "N#9": "0.10 0.07 0.21"}, "changes_of_bonds_with_those_moves": {"Si#2–N#4": -0.12, "Si#2–N#5": 0.12, "Al#1–N#7": 0.38, "Al#1–N#8": -0.17, "Al#1–N#9": -0.13}, "direction_of_Al#1's_move": "70° from the c axis", "isotopes_in_r²SCAN": [{"change": "³⁰Si in place of ²⁸Si at Si#2", "wavenumber_cm⁻¹": 384, "shift_cm⁻¹": -2.6}]}], "light_atoms_in_r²SCAN": [{"atom": "Si#2", "neighbours_Å": {"N#3": 1.778, "N#4": 1.78, "N#5": 1.782, "N#6": 1.793}, "principal_axes": [{"axis": "-0.94 0.33 0.01", "force_constant_eV/Å²": 30.2, "own_wavenumber_cm⁻¹": 542, "quartiles_cm⁻¹": [400, 430, 770]}, {"axis": "0.33 0.94 -0.03", "force_constant_eV/Å²": 29.8, "own_wavenumber_cm⁻¹": 538, "quartiles_cm⁻¹": [390, 400, 760]}, {"axis": "0.02 0.03 1.00", "force_constant_eV/Å²": 28.4, "own_wavenumber_cm⁻¹": 525, "quartiles_cm⁻¹": [340, 430, 660]}]}, {"atom": "Al#1", "neighbours_Å": {"N#7": 1.882, "N#8": 1.883, "N#9": 1.898, "N#6": 1.947}, "principal_axes": [{"axis": "-0.51 -0.86 -0.01", "force_constant_eV/Å²": 22.6, "own_wavenumber_cm⁻¹": 477, "quartiles_cm⁻¹": [390, 400, 620]}, {"axis": "0.39 -0.24 0.89", "force_constant_eV/Å²": 21.0, "own_wavenumber_cm⁻¹": 460, "quartiles_cm⁻¹": [340, 390, 600]}, {"axis": "0.77 -0.45 -0.46", "force_constant_eV/Å²": 18.5, "own_wavenumber_cm⁻¹": 432, "quartiles_cm⁻¹": [320, 400, 430]}]}], "bonds_by_method_Å": {"mean from Si#2 to N#3, N#4, N#5 and N#6": {"r²SCAN": 1.783, "HSE06": 1.784, "PBEsol": 1.791, "RPBE": 1.783}, "mean from Al#1 to N#7, N#8, N#9 and N#6": {"r²SCAN": 1.903, "HSE06": 1.907, "PBEsol": 1.911, "RPBE": 1.9}}, "host_crystal": {"primitive_cell_Å": ["3.1839 0.0000 0.0000", "-1.5920 2.7574 0.0000", "0.0000 0.0000 5.1846"], "supercell_matrices": {"72 sites": [[-2, 1, 1], [2, -1, 1], [3, 3, 1]]}}, "run_times": ["r²SCAN relaxation, force constants and local modes, in VASP, in the small cell (72 atoms): 9,754 s on 16 vCPUs (AMD EPYC).", "HSE06 relaxation and displacements, in VASP, in the small cell (72 atoms): 2,291 s on 32 vCPUs (Intel Xeon).", "PBEsol relaxation and displacements, in VASP, in the small cell (72 atoms): 625 s on 16 vCPUs (Intel Xeon).", "RPBE relaxation and displacements, in VASP, in the small cell (72 atoms): 436 s on 16 vCPUs (AMD EPYC).", "r²SCAN single point at another spin, in VASP, in the small cell (72 atoms): 200 s on 16 vCPUs (AMD EPYC)."]}